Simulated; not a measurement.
{"material": "Pnma Sr₂Ge(001) on P-3m1 Nd₂O₂Se(01-11)", "family": "junctions of semiconductors and insulators", "design": {"substrate": "Nd2O2Se", "film": "Sr2Ge", "fit": 1}, "method": "One abrupt interface between two stoichiometric slabs in vacuum, at 0 K, with the film strained to the substrate. Indices are on the axes of each space group's standard setting. Each crystal was relaxed beforehand in r²SCAN+rVV10 in VASP. The learned potential PET-MAD ranked its faces and endings, and with D3 chose the arrangement, and but for magnetic metals and some other magnets set the film's thinning and inner displacements and each slab's far face, which DFT holds as they are. r²SCAN+rVV10 in our DFT code (PAW, 480 eV, dipole correction) relaxed up to 6 Å on each side of the interface, and the same atoms of each slab alone, for up to three pairs of endings. The values are those of the pair with the highest work of separation less the cost of its two cuts, which is the potential's less what the bare slabs gain in DFT. Band edges are those of the unstrained bulk crystals in HSE06, plus any spin–orbit shift from r²SCAN in VASP, lined up by the atoms' potentials in each slab's middle, and followed to the interface along any field there.", "check_against_measurements": {"summary": "The valence offsets were compared with published measurements on 103 pairs, whatever face was measured, and the conduction offsets on 40, many of them derived from measured gaps. They were 0.91 and 0.93 eV off (root mean square). Half of the valence offsets were within 0.38 eV, but 19 missed by over 1 eV, and the worst by 3.9 eV. Sorted afterwards, those with a face that is said to be made neutral by a partly filled plane, or with a warning of a field, did no better than predicting no change, and those with a gap of over 6 eV were about 1.2 eV off. The work and the dipole are unchecked. About a fifth of the library was added after this comparison: most of its magnets, ordered alloys and semimetals, every crystal of over 24 atoms, and those with Pr, Nd or a noble gas.", "properties": {"valence offset": {"bar": "missed, with a mean error in a change of 0.92 eV, against a bar of 0.35 and 1.76 for predicting no change", "least_change_taken_as_resolved": "0.95 eV"}, "conduction offset": {"bar": "missed, with a mean error in a change of 0.70 eV, against a bar of 0.35 and 1.42 for predicting no change", "least_change_taken_as_resolved": "0.95 eV"}}}, "warnings": ["The 4f electrons of Nd are held in the core, as for a trivalent atom, by pslibrary's PAW files with an added f projector that was set by agreement with VASP.", "In real Nd₂O₂Se, 4f levels can lie inside this gap, which may then be narrower, and neither code has them.", "Nothing tests how far the two crystals would react in time, or whether this interface could be grown. Other faces, endings or oxygen contents can give very different values."], "caution": "Some of these results are doubtful; see the notes after them.", "substrate": {"formula": "Nd2O2Se", "space_group": "P-3m1", "lattice_lengths_A": [3.991, 3.991, 7.023], "face": "(01-11)", "cells_in_the_ending": 1, "outer_planes_before_relaxing": "O, Nd₂Se at 0.9 Å, O at 1.8 Å", "on_the_relaxed_bare_face": "each element's outermost atom lies at a depth of 0.0 Å for O, 0.5 Å for Se and 0.6 Å for Nd", "hse06_gap_eV": 2.98, "r2scan_rvv10_gap_without_spin_orbit_coupling_eV": 2.46, "spin_orbit_coupling_included": true, "bare_ionisation_energy_eV": 5.23, "bare_electron_affinity_eV": 2.24}, "film": {"formula": "Sr2Ge", "space_group": "Pnma", "lattice_lengths_A": [8.11, 5.14, 9.569], "face": "(001)", "cells_in_the_ending": 1, "outer_planes_before_relaxing": "Sr, SrGe at 0.8 Å, SrGe at 2.5 Å", "on_the_relaxed_bare_face": "each element's outermost atom lies at a depth of 0.0 Å for Sr and 0.8 Å for Ge", "note": "The lattice lengths are the unstrained crystal's, and the bare levels the strained film's.", "hse06_gap_eV": 0.78, "r2scan_rvv10_gap_without_spin_orbit_coupling_eV": 0.64, "spin_orbit_coupling_included": true, "bare_ionisation_energy_eV": 2.7, "bare_electron_affinity_eV": 1.92}, "fit": "3 cells of Sr₂Ge(001) on 4 of Nd₂O₂Se(01-11), with [100] along [2-1-10], in 124.9 Å² and 210 atoms; the film is strained by +1.5% and −1.6% in the plane and +0.0% along its normal", "values": {"valence_offset_eV": 2.0, "conduction_offset_eV": -0.2, "work_of_separation_J_per_m2": 0.67, "shortest_distance_across_A": 2.4, "interface_dipole_eV": -0.53, "alignment": "straddling (type I), with the lower conduction edge in Sr₂Ge and the higher valence edge in Sr₂Ge"}, "standard_errors": {}, "definitions": {"valence_offset_eV": "The film's valence edge less the substrate's.", "conduction_offset_eV": "The film's conduction edge less the substrate's.", "work_of_separation_J_per_m2": "The energy to part the interface into two relaxed slabs, with the film still strained.", "shortest_distance_across_A": "The shortest distance between an atom of the substrate and one of the film.", "interface_dipole_eV": "How far joining raises the film's levels against the substrate's, from where a common vacuum level puts them."}, "search": ["the learned potential PET-MAD, with D3's dispersion, relaxed 32 placings, and has a work of separation of 0.78 J/m² for this one", "Nd₂O₂Se ends, before relaxing and in one cell of its face, in O, Nd₂Se at 0.9 Å, O at 1.8 Å", "Sr₂Ge ends, before relaxing and in one cell of its face, in Sr, SrGe at 0.8 Å, SrGe at 2.5 Å", "the potential has no spin, and was given La in place of Nd"], "other_endings": [], "bonding": "shortest distance across 2.40 Å (Sr–O, the film's atom first); contacts within 1.17 times their covalent radii and 0.7 Å of both atoms' shortest: Sr–O 1.6 per nm² at 2.40–2.41 Å, Sr–Se 4.0 per nm² at 3.05–3.32 Å, Sr–Nd 1.6 per nm² at 3.42–3.78 Å, Ge–Nd 2.4 per nm² at 3.46–3.59 Å", "structure": {"cell_A": [[-7.981, 0.0, 0.0], [0.0, -15.655, 0.0], [0.0, 0.0, 56.0]], "symbols": "O Nd Se Nd O O Nd Se Nd O O Nd Se Nd O O Nd Se Nd O O Nd Se Nd O O Nd Se Nd O O Nd Se Nd O O Nd Se Nd O O Nd Se Nd O O Nd Se Nd O O Nd Se Nd O O Nd Se Nd O O Nd Se Nd O O Nd Se Nd O O Nd Se Nd O O Nd Se Nd O O Nd Se Nd O O Nd Se Nd O O Nd Se Nd O O Nd Se Nd O O Nd Se Nd O O Nd Se Nd O O Nd Se Nd O O Nd Se Nd O Sr Ge Sr Sr Ge Sr Sr Ge Sr Sr Ge Sr Sr Ge Sr Sr Ge Sr Sr Ge Sr Sr Ge Sr Sr Ge Sr Sr Ge Sr Sr Ge Sr Sr Ge Sr Sr Ge Sr Sr Ge Sr Sr Ge Sr Sr Ge Sr Sr Ge Sr Sr Ge Sr Sr Ge Sr Sr Ge Sr Sr Ge Sr Sr Ge Sr Sr Ge Sr Sr Ge Sr Sr Ge Sr Sr Ge Sr Sr Ge Sr Sr Ge Sr Sr Ge Sr Sr Ge Sr", "substrate_atoms": 120, "positions_from_the_learned_potential_A": [[-2.0, -4.56, 7.1], [-4.0, -5.63, 7.68], [-3.99, -0.2, 7.62], [-2.0, -2.49, 8.07], [-3.99, -3.52, 8.87], [-3.99, -6.14, 10.05], [-2.0, -7.21, 10.83], [-2.0, -1.69, 11.0], [-3.99, -4.02, 11.19], [-2.0, -5.1, 11.97], [-2.0, -7.7, 13.26], [-2.0, -0.92, 14.03], [-3.99, -3.25, 14.17], [-2.0, -5.58, 14.31], [-3.99, -6.63, 15.07], [-2.0, -1.4, 16.36], [-3.99, -2.45, 17.13], [-2.0, -4.78, 17.27], [-3.99, -7.1, 17.41], [-3.99, -0.32, 18.17], [-4.01, -2.9, 19.55], [-2.0, -4.0, 20.26], [-4.0, -6.3, 20.51], [-4.01, -0.78, 20.57], [-2.01, -1.84, 21.37], [-2.02, -4.51, 22.65], [-4.03, -5.48, 23.44], [-5.92, -7.85, 23.71], [-2.03, -2.36, 23.64], [-3.98, -3.39, 24.53], [-0.0, -12.38, 7.1], [-2.0, -13.46, 7.68], [-2.0, -8.03, 7.62], [-0.0, -10.32, 8.07], [-2.0, -11.34, 8.87], [-2.0, -13.97, 10.05], [-0.0, -15.04, 10.83], [-0.0, -9.52, 11.0], [-2.0, -11.85, 11.19], [-7.98, -12.93, 11.97], [-0.0, -15.53, 13.26], [-7.98, -8.75, 14.03], [-2.0, -11.08, 14.17], [-0.0, -13.4, 14.31], [-2.0, -14.45, 15.07], [-0.0, -9.23, 16.36], [-2.0, -10.28, 17.13], [-7.98, -12.6, 17.27], [-2.0, -14.93, 17.41], [-2.0, -8.15, 18.17], [-1.98, -10.72, 19.51], [-0.01, -11.78, 20.26], [-1.99, -14.15, 20.45], [-1.97, -8.59, 20.53], [-0.05, -9.64, 21.46], [-0.06, -12.29, 22.61], [-1.96, -13.35, 23.37], [-3.96, -15.56, 24.06], [-7.93, -10.16, 23.82], [-1.97, -11.33, 24.63], [-5.99, -4.56, 7.1], [-0.01, -5.63, 7.68], [-0.0, -0.2, 7.62], [-5.99, -2.49, 8.07], [-0.0, -3.52, 8.87], [-0.0, -6.14, 10.05], [-5.99, -7.21, 10.83], [-5.99, -1.69, 11.0], [-0.0, -4.02, 11.19], [-5.99, -5.1, 11.97], [-5.99, -7.7, 13.26], [-5.99, -0.92, 14.03], [0.0, -3.25, 14.17], [-5.99, -5.58, 14.31], [-7.98, -6.63, 15.07], [-5.99, -1.4, 16.36], [-7.98, -2.45, 17.13], [-5.99, -4.78, 17.27], [-0.0, -7.1, 17.41], [-7.98, -0.32, 18.17], [-7.97, -2.89, 19.56], [-6.0, -3.96, 20.32], [-7.97, -6.29, 20.56], [-7.98, -0.78, 20.59], [-5.99, -1.8, 21.5], [-6.0, -4.43, 22.72], [-7.94, -5.46, 23.55], [-2.05, -7.67, 24.53], [-6.07, -2.26, 23.87], [-0.08, -3.32, 24.34], [-3.99, -12.38, 7.1], [-5.99, -13.46, 7.68], [-5.99, -8.03, 7.62], [-3.99, -10.32, 8.07], [-5.99, -11.34, 8.87], [-5.99, -13.97, 10.05], [-3.99, -15.04, 10.83], [-3.99, -9.52, 11.0], [-5.99, -11.85, 11.19], [-3.99, -12.93, 11.97], [-3.99, -15.53, 13.26], [-3.99, -8.75, 14.03], [-5.99, -11.08, 14.17], [-3.99, -13.4, 14.31], [-5.99, -14.45, 15.07], [-3.99, -9.23, 16.36], [-5.99, -10.28, 17.13], [-3.99, -12.6, 17.27], [-5.99, -14.93, 17.41], [-5.99, -8.15, 18.17], [-5.99, -10.72, 19.56], [-3.97, -11.81, 20.21], [-5.99, -14.12, 20.46], [-5.99, -8.61, 20.62], [-3.92, -9.67, 21.36], [-3.88, -12.34, 22.56], [-6.01, -13.27, 23.29], [-0.06, -15.59, 23.94], [-3.9, -10.23, 23.63], [-5.92, -11.1, 23.79], [-4.0, -6.03, 48.9], [-2.4, -3.43, 48.09], [-7.28, -3.43, 48.25], [-1.48, -6.04, 46.48], [-6.29, -6.03, 46.47], [-4.28, -3.43, 45.63], [-0.24, -3.43, 44.21], [-2.37, -6.02, 43.47], [-5.58, -6.04, 43.29], [-3.13, -3.42, 41.76], [-6.34, -3.43, 41.57], [-0.49, -6.02, 40.84], [-4.48, -6.02, 39.42], [-2.35, -3.42, 38.69], [-7.12, -3.41, 38.5], [-1.59, -6.03, 36.97], [-6.36, -6.02, 36.79], [-4.23, -3.43, 36.05], [-0.24, -3.43, 34.64], [-2.37, -6.02, 33.9], [-5.58, -6.04, 33.72], [-3.13, -3.42, 32.19], [-6.34, -3.43, 32.0], [-0.46, -6.04, 31.22], [-4.43, -6.05, 29.87], [-2.29, -3.43, 29.15], [-7.2, -3.43, 28.98], [-1.43, -6.14, 27.29], [-6.3, -5.94, 27.33], [-4.42, -3.39, 26.9], [-4.0, -11.25, 48.9], [-2.4, -8.64, 48.09], [-7.28, -8.64, 48.25], [-1.48, -11.26, 46.48], [-6.29, -11.25, 46.47], [-4.28, -8.65, 45.63], [-0.24, -8.65, 44.21], [-2.37, -11.24, 43.47], [-5.58, -11.26, 43.29], [-3.13, -8.63, 41.76], [-6.34, -8.65, 41.57], [-0.49, -11.24, 40.84], [-4.48, -11.23, 39.42], [-2.35, -8.64, 38.69], [-7.12, -8.63, 38.5], [-1.59, -11.25, 36.97], [-6.36, -11.24, 36.79], [-4.23, -8.65, 36.05], [-0.24, -8.65, 34.64], [-2.37, -11.24, 33.9], [-5.58, -11.26, 33.72], [-3.13, -8.63, 32.19], [-6.34, -8.65, 32.0], [-0.48, -11.22, 31.22], [-4.38, -11.21, 29.73], [-2.36, -8.64, 29.13], [-7.18, -8.7, 28.86], [-1.57, -11.25, 27.07], [-6.25, -11.25, 27.12], [-4.55, -8.33, 26.55], [-4.0, -0.82, 48.9], [-2.4, -13.86, 48.09], [-7.28, -13.86, 48.25], [-1.48, -0.82, 46.48], [-6.29, -0.81, 46.47], [-4.28, -13.87, 45.63], [-0.24, -13.87, 44.21], [-2.37, -0.8, 43.47], [-5.58, -0.82, 43.29], [-3.13, -13.85, 41.76], [-6.34, -13.87, 41.57], [-0.49, -0.8, 40.84], [-4.48, -0.8, 39.42], [-2.35, -13.86, 38.69], [-7.12, -13.85, 38.5], [-1.59, -0.81, 36.97], [-6.36, -0.81, 36.79], [-4.23, -13.87, 36.05], [-0.24, -13.87, 34.64], [-2.37, -0.8, 33.9], [-5.58, -0.82, 33.72], [-3.13, -13.85, 32.19], [-6.34, -13.87, 32.0], [-0.42, -0.82, 31.16], [-4.31, -0.83, 29.93], [-2.31, -13.86, 29.05], [-7.15, -13.79, 28.95], [-1.2, -0.68, 27.04], [-6.24, -0.86, 27.61], [-4.51, -14.14, 26.74]], "relaxed_positions_A": [[-2.0, -4.56, 7.1], [-4.0, -5.63, 7.68], [-3.99, -0.2, 7.62], [-2.0, -2.49, 8.07], [-3.99, -3.52, 8.87], [-3.99, -6.14, 10.05], [-2.0, -7.21, 10.83], [-2.0, -1.69, 11.0], [-3.99, -4.02, 11.19], [-2.0, -5.1, 11.97], [-2.0, -7.7, 13.26], [-2.0, -0.92, 14.03], [-3.99, -3.25, 14.17], [-2.0, -5.58, 14.31], [-3.99, -6.63, 15.07], [-2.0, -1.4, 16.36], [-3.99, -2.45, 17.13], [-2.0, -4.78, 17.27], [-3.99, -7.1, 17.41], [-3.99, -0.32, 18.17], [-4.01, -2.91, 19.47], [-2.01, -4.0, 20.18], [-4.02, -6.3, 20.38], [-4.01, -0.79, 20.51], [-2.03, -1.86, 21.24], [-2.04, -4.52, 22.48], [-4.04, -5.48, 23.25], [-5.93, -7.83, 23.54], [-2.04, -2.4, 23.47], [-4.01, -3.39, 24.29], [-0.0, -12.38, 7.1], [-2.0, -13.46, 7.68], [-2.0, -8.03, 7.62], [-0.0, -10.32, 8.07], [-2.0, -11.34, 8.87], [-2.0, -13.97, 10.05], [-0.0, -15.04, 10.83], [-0.0, -9.52, 11.0], [-2.0, -11.85, 11.19], [-7.98, -12.93, 11.97], [0.0, -15.53, 13.26], [-7.98, -8.75, 14.03], [-2.0, -11.08, 14.17], [0.0, -13.4, 14.31], [-2.0, -14.45, 15.07], [0.0, -9.23, 16.36], [-2.0, -10.28, 17.13], [-7.98, -12.6, 17.27], [-2.0, -14.93, 17.41], [-2.0, -8.15, 18.17], [-1.99, -10.75, 19.43], [0.01, -11.75, 20.24], [-2.0, -14.15, 20.36], [-1.99, -8.58, 20.45], [-0.12, -9.6, 21.27], [-0.14, -12.35, 22.49], [-1.96, -13.36, 23.29], [-4.0, -15.62, 23.66], [-7.9, -10.18, 23.54], [-1.95, -11.24, 24.36], [-5.99, -4.56, 7.1], [-0.01, -5.63, 7.68], [-0.0, -0.2, 7.62], [-5.99, -2.49, 8.07], [-0.0, -3.52, 8.87], [-0.0, -6.14, 10.05], [-5.99, -7.21, 10.83], [-5.99, -1.69, 11.0], [-0.0, -4.02, 11.19], [-5.99, -5.1, 11.97], [-5.99, -7.7, 13.26], [-5.99, -0.92, 14.03], [0.0, -3.25, 14.17], [-5.99, -5.58, 14.31], [-7.98, -6.63, 15.07], [-5.99, -1.4, 16.36], [-7.98, -2.45, 17.13], [-5.99, -4.78, 17.27], [0.0, -7.1, 17.41], [-7.98, -0.32, 18.17], [-7.99, -2.91, 19.47], [-6.0, -3.95, 20.23], [-7.96, -6.3, 20.43], [-8.0, -0.79, 20.53], [-6.0, -1.82, 21.33], [-6.0, -4.44, 22.54], [-7.94, -5.46, 23.34], [-2.04, -7.69, 24.13], [-6.08, -2.3, 23.67], [-0.1, -3.34, 24.15], [-3.99, -12.38, 7.1], [-5.99, -13.46, 7.68], [-5.99, -8.03, 7.62], [-3.99, -10.32, 8.07], [-5.99, -11.34, 8.87], [-5.99, -13.97, 10.05], [-3.99, -15.04, 10.83], [-3.99, -9.52, 11.0], [-5.99, -11.85, 11.19], [-3.99, -12.93, 11.97], [-3.99, -15.53, 13.26], [-3.99, -8.75, 14.03], [-5.99, -11.08, 14.17], [-3.99, -13.4, 14.31], [-5.99, -14.45, 15.07], [-3.99, -9.23, 16.36], [-5.99, -10.28, 17.13], [-3.99, -12.6, 17.27], [-5.99, -14.93, 17.41], [-5.99, -8.15, 18.17], [-5.98, -10.74, 19.43], [-4.0, -11.78, 20.22], [-6.0, -14.14, 20.35], [-5.98, -8.73, 20.62], [-3.85, -9.64, 21.23], [-3.84, -12.4, 22.5], [-6.03, -13.17, 23.11], [-0.07, -15.65, 23.67], [-3.99, -10.29, 23.46], [-5.98, -10.95, 22.48], [-3.91, -6.11, 48.55], [-2.31, -3.5, 47.74], [-7.2, -3.51, 47.89], [-1.39, -6.12, 46.13], [-6.2, -6.11, 46.11], [-4.19, -3.51, 45.28], [-0.15, -3.51, 43.86], [-2.28, -6.1, 43.12], [-5.49, -6.12, 42.94], [-3.04, -3.49, 41.41], [-6.25, -3.51, 41.22], [-0.4, -6.1, 40.49], [-4.39, -6.1, 39.07], [-2.26, -3.5, 38.34], [-7.03, -3.49, 38.15], [-1.5, -6.11, 36.62], [-6.27, -6.1, 36.44], [-4.14, -3.51, 35.7], [-0.15, -3.51, 34.29], [-2.28, -6.1, 33.55], [-5.49, -6.12, 33.37], [-3.04, -3.49, 31.84], [-6.25, -3.51, 31.65], [-0.39, -6.1, 30.91], [-4.38, -6.11, 29.59], [-2.22, -3.52, 28.85], [-7.16, -3.5, 28.67], [-1.39, -6.21, 26.99], [-6.25, -6.04, 27.05], [-4.38, -3.46, 26.66], [-3.91, -11.33, 48.55], [-2.31, -8.72, 47.74], [-7.2, -8.72, 47.89], [-1.39, -11.33, 46.13], [-6.2, -11.33, 46.11], [-4.19, -8.73, 45.28], [-0.15, -8.73, 43.86], [-2.28, -11.32, 43.12], [-5.49, -11.33, 42.94], [-3.04, -8.71, 41.41], [-6.25, -8.73, 41.22], [-0.4, -11.32, 40.49], [-4.39, -11.31, 39.07], [-2.26, -8.72, 38.34], [-7.03, -8.71, 38.15], [-1.5, -11.33, 36.62], [-6.27, -11.32, 36.44], [-4.14, -8.73, 35.7], [-0.15, -8.73, 34.29], [-2.28, -11.32, 33.55], [-5.49, -11.33, 33.37], [-3.04, -8.71, 31.84], [-6.25, -8.73, 31.65], [-0.42, -11.32, 30.96], [-4.26, -11.31, 29.34], [-2.28, -8.77, 28.75], [-7.1, -8.79, 28.53], [-1.53, -11.29, 26.72], [-6.03, -11.38, 26.2], [-4.46, -8.35, 26.23], [-3.91, -0.9, 48.55], [-2.31, -13.94, 47.74], [-7.2, -13.94, 47.89], [-1.39, -0.9, 46.13], [-6.2, -0.89, 46.11], [-4.19, -13.95, 45.28], [-0.15, -13.95, 43.86], [-2.28, -0.88, 43.12], [-5.49, -0.9, 42.94], [-3.04, -13.93, 41.41], [-6.25, -13.94, 41.22], [-0.4, -0.88, 40.49], [-4.39, -0.88, 39.07], [-2.26, -13.94, 38.34], [-7.03, -13.93, 38.15], [-1.5, -0.89, 36.62], [-6.27, -0.88, 36.44], [-4.14, -13.95, 35.7], [-0.15, -13.95, 34.29], [-2.28, -0.88, 33.55], [-5.49, -0.9, 33.37], [-3.04, -13.93, 31.84], [-6.25, -13.94, 31.65], [-0.33, -0.89, 30.84], [-4.25, -0.91, 29.64], [-2.22, -13.89, 28.68], [-7.06, -13.84, 28.56], [-1.08, -0.77, 26.73], [-6.15, -0.94, 27.3], [-4.4, -14.3, 26.38]], "largest_force_eV_per_A": 0.066}, "notes_on_the_results": {"warnings": ["The joined cell has rearranged, moving an atom of O in Nd₂O₂Se by 1.9 Å, and another search could end elsewhere."]}, "run_times": ["structure search with the learned potential PET-MAD and D3 (210 atoms): 252 s on 16 vCPUs (AMD EPYC).", "r²SCAN+rVV10 potentials and edges of a bulk crystal in our DFT code, 2 runs (5 to 12 atoms): 5 to 7 s each on 16 vCPUs (AMD EPYC).", "HSE06 band edges of a bulk crystal in our DFT code (5 atoms): 28 s on 16 vCPUs (AMD EPYC).", "HSE06 band edges of a bulk crystal in our DFT code (12 atoms): 15 s on 16 vCPUs (Intel Xeon).", "r²SCAN+rVV10 relaxation of a slab in our DFT code, 4 runs (90 to 210 atoms): 213 to 3,730 s each on 16 vCPUs (Intel Xeon).", "r²SCAN+rVV10 single point of a slab in our DFT code (210 atoms): 368 s on 60 vCPUs (Intel Xeon).", "r²SCAN+rVV10 single point of a slab in our DFT code, 2 runs (90 to 120 atoms): 95 to 146 s each on 16 vCPUs (AMD EPYC, Intel Xeon)."]}